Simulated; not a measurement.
{"material": "Pnma SrRuO₃(100) on F-43m SiGe(110)", "family": "metals on semiconductors and insulators", "design": {"substrate": "SiGe", "film": "SrRuO3", "fit": 1}, "method": "One abrupt interface between two stoichiometric slabs in vacuum, at 0 K, with the film strained to the substrate. Each crystal was relaxed beforehand in r²SCAN+rVV10 in VASP. The learned potential PET-MAD ranked its faces and endings, and with D3 chose the arrangement, and but for a ferromagnet set the film's thinning and inner displacements and each slab's far face, which DFT holds as they are. r²SCAN+rVV10 in our DFT code (PAW, 480 eV, dipole correction) relaxed up to 6 Å on each side of the interface, and the same atoms of each slab alone, for up to three pairs of endings. The values are those of the pair with the highest work of separation less what its two cuts cost in the potential. Band edges are those of the unstrained bulk crystals in HSE06, plus any spin–orbit shift from r²SCAN in VASP, lined up by the atoms' potentials in each slab's middle, and followed to the interface along any field there.", "check_against_measurements": {"summary": "The barriers were compared with published measurements on 249 pairs, whatever face was measured and with a pair's two barriers related by its measured gap, and were 0.45 eV off for electrons and 0.53 for holes (root mean square), with the largest misses on wide gaps. Their differences between two substrates under one metal beat predicting none, though for electrons only narrowly without the gaps of over 5 eV, but those between two metals on one substrate didn't: they were 0.44 eV off against 0.38, though 70% of those measured at 0.2 eV or more had the right sign. The works were compared with those of 62 pairs, mostly from liquid drops on ceramics or glass and then raised by 28% (the median by which the solid metals' calculated surface energies exceed their liquids' measured surface tensions), and were 0.76 J/m² too high on average, most of all on nitrides, SiC and diamond, and their differences were worse than predicting none (1.04 against 0.54 J/m²). The dipole is unchecked. Where two metals' barriers were calculated to differ by 0.65 eV or more, the measured difference was typically a third of that, so a ranking of metals is the calculation's, and may not hold in real contacts. The 25 electron barriers that were calculated at 0.6 eV or less, with 1.5 eV or more for holes, were 0.5 eV too low on average. About a fifth of the library was added after this comparison: most of its magnets, ordered alloys and semimetals, every crystal of over 24 atoms, and those with Pr, Nd or a noble gas. Eleven electron barriers with those metals, seven of them Cr's, were then 0.77 eV off, or 0.43 without Cr on BN, which was 2.2 eV too low. Three more were stopped unfinished.", "properties": {"electron barrier": {"bar": "missed, with an error in a change of substrate of 0.63 eV, against a bar of 0.40 and 1.31 for predicting no change", "least_change_taken_as_resolved": "0.65 eV"}, "hole barrier": {"bar": "missed, with an error in a change of substrate of 0.80 eV, against a bar of 0.40 and 1.71 for predicting no change", "least_change_taken_as_resolved": "0.8 eV"}}, "failed": {"a barrier's change between two metals on one substrate": "an error of 0.44 eV, against a bar of 0.40 and 0.38 for predicting no change", "work of separation": "an error in a change of 1.04 J/m², against a bar of 0.45 and 0.54 for predicting no change"}}, "warnings": ["Nothing tests whether the two crystals would react, or whether this interface could be grown. Other faces, endings or oxygen contents can give very different values."], "caution": "Some of these results are doubtful; see the notes after them.", "substrate": {"formula": "SiGe", "space_group": "F-43m", "lattice_lengths_A": [5.53, 5.53, 5.53], "face": "(110)", "cells_in_the_ending": 1, "outer_planes_before_relaxing": "SiGe, SiGe at 2.0 Å", "hse06_gap_eV": 1.01, "spin_orbit_coupling_included": true, "bare_ionisation_energy_eV": 5.18, "bare_electron_affinity_eV": 4.17}, "film": {"formula": "SrRuO3", "space_group": "Pnma", "lattice_lengths_A": [5.531, 7.848, 5.568], "face": "(100)", "cells_in_the_ending": 1, "outer_planes_before_relaxing": "O₂, Sr₂Ru₂O₂ at 1.2 Å, O₂ at 2.4 Å, O₂ at 2.8 Å", "bare_work_function_eV": 4.95}, "fit": "1 cell of SrRuO₃(100) on 2 of SiGe(110), with [001] along [001], in 43.3 Å² and 102 atoms; the film is strained by −0.3% and −0.7% in the plane and +0.6% along its normal", "values": {"electron_barrier_eV": 0.84, "hole_barrier_eV": 0.17, "work_of_separation_J_per_m2": 2.62, "shortest_distance_across_A": 1.65, "interface_dipole_eV": -0.06}, "standard_errors": {}, "definitions": {"electron_barrier_eV": "The substrate's conduction edge less the Fermi level.", "hole_barrier_eV": "The Fermi level less the substrate's valence edge.", "work_of_separation_J_per_m2": "The energy to part the interface into two relaxed slabs, with the film still strained.", "shortest_distance_across_A": "The shortest distance between an atom of the substrate and one of the film.", "interface_dipole_eV": "How far joining raises the film's levels against the substrate's, from where a common vacuum level puts them."}, "search": ["the learned potential PET-MAD, with D3's dispersion, relaxed 48 placings of 3 pairs of endings, and has a work of separation of 2.89 J/m² for this one", "SiGe ends, before relaxing and in one cell of its face, in SiGe, SiGe at 2.0 Å", "SrRuO₃ ends, before relaxing and in one cell of its face, in O₂, Sr₂Ru₂O₂ at 1.2 Å, O₂ at 2.4 Å, O₂ at 2.8 Å", "in the search, ferromagnetic SrRuO₃ kept its bulk's structure throughout"], "other_endings": ["in the same DFT with SrRuO₃ ending in O, O at 0.3 Å, Sr₂Ru₂O₂ at 1.5 Å, O₂ at 2.8 Å, which ranks 0.55 J/m² behind: electron barrier 0.91 eV, hole barrier 0.10 eV, dipole −0.05 eV and work of separation 2.22 J/m²", "in the same DFT with SrRuO₃ ending in SrRu₂O₂, O₂ at 1.2 Å, O₂ at 1.6 Å, Sr₂Ru₂O₂ at 2.8 Å, which ranks 0.77 J/m² behind: electron barrier 0.71 eV, hole barrier 0.30 eV, dipole −1.47 eV and work of separation 2.18 J/m²"], "bonding": "shortest distance across 1.65 Å (O–Si, the film's atom first); contacts within 1.17 times their covalent radii and 0.7 Å of both atoms' shortest: O–Si 4.6 per nm² at 1.65 Å, O–Ge 2.3 per nm² at 1.91 Å, Ru–Ge 2.3 per nm² at 2.89 Å, Sr–Ge 2.3 per nm² at 3.22 Å", "structure": {"cell_A": [[0.0, 5.53, 0.0], [-7.821, 0.0, 0.0], [0.0, 0.0, 51.2]], "symbols": "Ge Si Ge Si Ge Si Ge Si Ge Si Ge Si Ge Si Ge Si Ge Si Ge Si Ge Si Ge Si H H Ge Si Ge Si Ge Si Ge Si Ge Si Ge Si Ge Si Ge Si Ge Si Ge Si Ge Si Ge Si H H O O Sr O Ru Ru O Sr O O O O Sr O Ru Ru O Sr O O O O Sr O Ru Ru O Sr O O O O Sr O Ru Ru O Sr O O O O Sr O Ru Ru O Sr O O", "substrate_atoms": 52, "positions_from_the_learned_potential_A": [[-1.95, 2.75, 7.98], [-7.81, 1.4, 7.96], [-3.9, 0.0, 9.9], [-1.95, 4.15, 9.9], [-1.95, 2.77, 11.85], [-3.91, 1.38, 11.85], [-3.91, 0.0, 13.81], [-1.96, 4.15, 13.81], [-1.96, 2.77, 15.76], [-3.91, 1.38, 15.76], [-3.91, 5.53, 17.72], [-1.96, 4.15, 17.72], [-1.96, 2.77, 19.67], [-3.91, 1.38, 19.67], [-3.91, 0.0, 21.63], [-1.96, 4.15, 21.63], [-1.96, 2.77, 23.58], [-3.91, 1.38, 23.58], [-3.91, 5.52, 25.53], [-1.95, 4.14, 25.56], [-1.94, 2.74, 27.5], [-3.92, 1.41, 27.46], [-3.91, 0.09, 29.41], [-1.98, 4.18, 29.45], [-1.95, 3.64, 6.73], [-7.81, 0.52, 6.76], [-5.86, 2.75, 7.98], [-3.9, 1.4, 7.96], [-7.81, 0.0, 9.9], [-5.86, 4.15, 9.9], [-5.86, 2.77, 11.85], [-7.82, 1.38, 11.85], [0.0, 0.0, 13.81], [-5.87, 4.15, 13.81], [-5.87, 2.77, 15.76], [0.0, 1.38, 15.76], [0.0, 5.53, 17.72], [-5.87, 4.15, 17.72], [-5.87, 2.77, 19.67], [0.0, 1.38, 19.67], [0.0, 0.0, 21.63], [-5.87, 4.15, 21.63], [-5.87, 2.77, 23.58], [0.0, 1.38, 23.58], [-7.82, 0.0, 25.54], [-5.88, 4.13, 25.56], [-5.89, 2.74, 27.51], [-0.0, 1.33, 27.55], [-7.82, 0.01, 29.55], [-5.79, 4.17, 29.47], [-5.86, 3.64, 6.73], [-3.9, 0.52, 6.76], [-1.61, 0.9, 44.47], [-5.97, 0.9, 44.47], [-3.79, 2.14, 43.37], [-7.7, 4.59, 43.27], [-5.75, 4.89, 43.24], [-1.84, 4.89, 43.24], [-3.79, 5.2, 43.22], [-7.7, 2.11, 43.12], [-2.06, 3.35, 42.02], [-5.52, 3.35, 42.02], [-1.61, 0.58, 41.69], [-5.97, 0.58, 41.69], [-3.79, 4.87, 40.59], [-7.7, 2.43, 40.48], [-5.75, 2.13, 40.46], [-1.84, 2.13, 40.46], [-3.79, 1.82, 40.44], [-7.7, 4.91, 40.34], [-2.06, 3.67, 39.24], [-5.52, 3.67, 39.24], [-1.61, 0.9, 38.91], [-5.97, 0.9, 38.91], [-3.79, 2.14, 37.81], [-7.7, 4.59, 37.7], [-5.75, 4.89, 37.68], [-1.84, 4.89, 37.68], [-3.79, 5.2, 37.66], [-7.7, 2.11, 37.56], [-2.06, 3.35, 36.45], [-5.52, 3.35, 36.45], [-1.61, 0.58, 36.13], [-5.97, 0.58, 36.13], [-3.79, 4.87, 35.03], [-7.7, 2.43, 34.92], [-5.75, 2.13, 34.9], [-1.84, 2.13, 34.9], [-3.79, 1.82, 34.88], [-7.7, 4.91, 34.78], [-2.06, 3.67, 33.67], [-5.52, 3.67, 33.67], [-1.61, 0.9, 33.35], [-5.97, 0.9, 33.35], [-3.79, 2.14, 32.24], [-7.7, 4.59, 32.14], [-5.75, 4.89, 32.12], [-1.84, 4.89, 32.12], [-3.79, 5.2, 32.1], [-7.7, 2.11, 32.0], [-2.06, 3.35, 30.89], [-5.52, 3.35, 30.89]], "relaxed_positions_A": [[-1.95, 2.75, 7.98], [-7.81, 1.4, 7.96], [-3.9, 0.0, 9.9], [-1.95, 4.15, 9.9], [-1.95, 2.77, 11.85], [-3.91, 1.38, 11.85], [-3.91, 0.0, 13.81], [-1.96, 4.15, 13.81], [-1.96, 2.77, 15.76], [-3.91, 1.38, 15.76], [-3.91, 5.53, 17.72], [-1.96, 4.15, 17.72], [-1.96, 2.77, 19.67], [-3.91, 1.38, 19.67], [-3.91, 0.0, 21.63], [-1.96, 4.15, 21.63], [-1.96, 2.77, 23.58], [-3.91, 1.38, 23.58], [-3.92, 5.53, 25.61], [-1.96, 4.13, 25.55], [-1.91, 2.67, 27.45], [-3.92, 1.38, 27.64], [-3.87, -0.3, 29.44], [-1.8, 4.05, 29.38], [-1.95, 3.64, 6.73], [-7.81, 0.52, 6.76], [-5.86, 2.75, 7.98], [-3.9, 1.4, 7.96], [-7.81, 0.0, 9.9], [-5.86, 4.15, 9.9], [-5.86, 2.77, 11.85], [-7.82, 1.38, 11.85], [0.0, 0.0, 13.81], [-5.87, 4.15, 13.81], [-5.87, 2.77, 15.76], [0.0, 1.38, 15.76], [0.0, 5.53, 17.72], [-5.87, 4.15, 17.72], [-5.87, 2.77, 19.67], [0.0, 1.38, 19.67], [0.0, 0.0, 21.63], [-5.87, 4.15, 21.63], [-5.87, 2.77, 23.58], [0.0, 1.38, 23.58], [-7.82, -0.04, 25.55], [-5.87, 4.12, 25.56], [-5.92, 2.72, 27.5], [0.0, 1.27, 27.57], [-7.86, 0.1, 29.7], [-5.97, 4.1, 29.46], [-5.86, 3.64, 6.73], [-3.9, 0.52, 6.76], [-1.6, 0.99, 44.39], [-5.96, 0.99, 44.39], [-3.78, 2.24, 43.28], [-7.69, 4.68, 43.18], [-5.73, 4.98, 43.16], [-1.82, 4.98, 43.16], [-3.78, 5.29, 43.14], [-7.69, 2.2, 43.04], [-2.05, 3.44, 41.93], [-5.51, 3.44, 41.93], [-1.6, 0.67, 41.61], [-5.96, 0.67, 41.61], [-3.78, 4.96, 40.5], [-7.69, 2.52, 40.4], [-5.73, 2.22, 40.38], [-1.82, 2.22, 40.38], [-3.78, 1.91, 40.36], [-7.69, 5.0, 40.25], [-2.05, 3.76, 39.15], [-5.51, 3.76, 39.15], [-1.6, 0.99, 38.83], [-5.96, 0.99, 38.83], [-3.78, 2.24, 37.72], [-7.69, 4.68, 37.62], [-5.73, 4.98, 37.6], [-1.82, 4.98, 37.6], [-3.78, 5.29, 37.58], [-7.69, 2.2, 37.47], [-1.99, 3.42, 36.35], [-5.57, 3.41, 36.36], [-1.61, 0.68, 36.03], [-5.94, 0.67, 36.02], [-3.77, 4.97, 35.0], [-7.69, 2.39, 34.74], [-5.71, 2.2, 34.77], [-1.85, 2.2, 34.77], [-3.78, 1.92, 34.9], [-7.69, 4.91, 34.9], [-2.21, 3.76, 33.56], [-5.33, 3.77, 33.58], [-1.81, 1.01, 33.17], [-5.77, 1.04, 33.15], [-3.78, 2.3, 32.14], [-7.69, 4.55, 32.55], [-5.85, 4.93, 32.01], [-1.69, 4.95, 31.98], [-3.79, 5.38, 31.34], [-7.72, 2.19, 32.15], [-1.81, 3.21, 30.8], [-5.82, 3.19, 30.83]], "largest_force_eV_per_A": 0.052}, "notes_on_the_results": {"known_limit": "Against measurements of liquid metals on crystals with a gap, this method's works of separation did worse than predicting no change. They are those of ideal, clean faces, and can be many times the measured ones, above all on diamond, SiC and nitrides. Where a line on other endings gives only their values, their warnings weren't printed. Such an ending may have a field, charge in its bands, next to no gap or rearranged atoms, as about half of those in a test of junctions did. Our DFT code often warns that a k-mesh, which is shifted off Γ, lacks the crystal's symmetry. For 107 bulk crystals with that warning, the HSE06 gaps were within 0.1 eV of VASP's. Its effect on the slabs is untested. A slab of diamond, Si, Ge or a Si–Ge alloy has its far face, away from the interface, capped with hydrogen, which the counts of atoms include.", "warnings": ["Alone, the slab of SiGe has states deep in its gap, as a face that isn't fully reconstructed does. Its bare levels, the dipole and the work may therefore be far from a real surface's."]}, "run_times": ["structure search with the learned potential PET-MAD and D3 (102 atoms): 226 s on 16 vCPUs (AMD EPYC).", "r²SCAN+rVV10 potentials and edges of a bulk crystal in our DFT code (2 atoms): 3 s on 16 vCPUs (AMD EPYC).", "HSE06 band edges of a bulk crystal in our DFT code (2 atoms): 4 s on 16 vCPUs (AMD EPYC).", "r²SCAN+rVV10 relaxation of a slab in our DFT code, 10 runs (50 to 102 atoms): 39 to 2,670 s each on 16 vCPUs (AMD EPYC, Intel Xeon).", "r²SCAN+rVV10 single point of a slab in our DFT code, 3 runs (102 atoms): 159 to 232 s each on 60 vCPUs (AMD EPYC, Intel Xeon).", "r²SCAN+rVV10 single point of a slab in our DFT code, 4 runs (50 to 52 atoms): 36 to 127 s each on 16 vCPUs (AMD EPYC, Intel Xeon)."]}